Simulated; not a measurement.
{"property": "segregation of a dopant, solute or vacancy to a planar fault", "host": "Mo", "host_structure": "bcc", "fault": "top of the slip by 1/2[1 1 -1] on (1 1 2)", "guest": "Pt on a site of Mo", "series": ["Guests on sites of Mo at the top of the slip by 1/2[1 1 -1] on (1 1 2) in bcc Mo"], "definition": "A segregation energy is that of the cell with the guest at a site, less that with it at the reference, 11.0 Å from the fault's middle. A negative one means that the fault binds the guest. The crystal has slipped by 0.43 of the vector, where its energy is highest, so a negative one lowers the barrier to slip.", "method": "r²SCAN, with plane waves and PAW, in a fixed periodic cell of 102 sites, in which the faults lie 22 Å apart and the guest 8.9 Å from its images. The learned potential PET-MAD, which knows no charge, relaxed 15 starts, with the guest or its neighbours pushed off each site. r²SCAN relaxed every atom, from each ideal site, keeping each start's symmetry, with each atomic plane's centre held sideways. The plane waves faded out smoothly about a cutoff of 570 eV, with Gaussian smearing of 0.2 eV, and energies are taken to zero width. It was relaxed on 4×4×1 k-points, and its energy is on 7×7×2. The DFT code's search for lower electronic states ran on each final structure, on the coarser mesh, and included magnetic ones. PBEsol and RPBE repeated the main sites as single points on r²SCAN's structures, at 330 and 330 eV. The structures were scaled by 0.993 for PBEsol and 1.008 for RPBE, which brings the pure host to that functional's own volume. There is no spin–orbit coupling, and no vibration or temperature. Neighbours are listed out to 3.33 Å, or to 1.22 times the nearest one's distance if that is more.", "known_errors": "These segregation energies haven't been checked against measurements. Wider or longer cells, or denser k-meshes, moved the energies of ten substitutional solutes in nonmagnetic elemental metals by 0.005 eV (5%) on average, and at most by 0.02. Larger cells weren't tried in compounds. A search with three times the starts and no symmetry changed one of 13 cases drawn at random, none of them an interstitial, by over 0.01 eV. That was Ni in TiN, by 0.06, which can leave its site in several directions. A metal's expansion is an estimate, corrected by the finer mesh's stress and a guessed stiffness, and can differ by 0.05 Å from its relaxed structure's.", "segregation_energy_on_the_site_nearest_the_fault's_middle_eV": {"r2SCAN": -1.101, "PBEsol": -1.081, "RPBE": -1.047}, "agreement": "The methods agree on the sign. They span 0.054, or 5% of their mean size.", "sites": [{"height_ang": -0.75, "segregation_energy_eV": {"r2SCAN": -1.101, "PBEsol": -1.081, "RPBE": -1.047}, "r2SCAN": {"without_the_guest": {"neighbours_ang": "2 Mo at 2.701, 3 Mo at 2.724, 2 Mo at 2.729, 1 Mo at 2.857, 3 Mo at 3.147", "bader_charge_e": -0.03}, "neighbours_ang": "1 Mo at 2.676, 2 Mo at 2.710, 2 Mo at 2.735, 1 Mo at 2.796, 1 Mo at 2.839, 1 Mo at 2.898, 2 Mo at 3.054, 1 Mo at 3.083", "move_off_the_site_ang": 0.08, "bader_charge_e": -1.3, "segregation_on_the_coarser_mesh_eV": -1.1}}, {"height_ang": -2.03, "segregation_energy_eV": {"r2SCAN": -0.718, "PBEsol": -0.673, "RPBE": -0.659}, "r2SCAN": {"without_the_guest": {"neighbours_ang": "1 Mo at 2.715, 4 Mo at 2.727, 2 Mo at 2.730, 1 Mo at 2.857, 1 Mo at 3.139, 4 Mo at 3.150", "bader_charge_e": 0.02}, "neighbours_ang": "3 Mo at 2.766, 3 Mo at 2.786, 1 Mo at 2.796, 1 Mo at 2.803, 2 Mo at 3.076, 1 Mo at 3.111, 2 Mo at 3.138", "move_off_the_site_ang": 0.04, "bader_charge_e": -1.33, "segregation_on_the_coarser_mesh_eV": -0.718}}, {"height_ang": -3.32, "segregation_energy_eV": {"r2SCAN": -0.123}, "r2SCAN": {"without_the_guest": {"neighbours_ang": "1 Mo at 2.715, 3 Mo at 2.722, 4 Mo at 2.730, 1 Mo at 3.139, 3 Mo at 3.145, 2 Mo at 3.152", "bader_charge_e": 0.01}, "neighbours_ang": "1 Mo at 2.757, 2 Mo at 2.769, 3 Mo at 2.778, 2 Mo at 2.794, 1 Mo at 3.054, 2 Mo at 3.091, 1 Mo at 3.105, 2 Mo at 3.119", "move_off_the_site_ang": 0.03, "bader_charge_e": -1.35, "segregation_on_the_coarser_mesh_eV": -0.114}}, {"height_ang": -9.74, "segregation_energy_eV": {"r2SCAN": 0.019}, "r2SCAN": {"without_the_guest": {"neighbours_ang": "7 Mo at 2.728, 1 Mo at 2.732, 5 Mo at 3.150, 1 Mo at 3.154", "bader_charge_e": 0.0}, "neighbours_ang": "4 Mo at 2.778, 2 Mo at 2.784, 2 Mo at 2.788, 1 Mo at 3.090, 3 Mo at 3.102, 2 Mo at 3.109", "move_off_the_site_ang": 0.01, "bader_charge_e": -1.36, "segregation_on_the_coarser_mesh_eV": -0.001}}, {"height_ang": -11.03, "role": "the reference", "stands_at_eV": 0.0, "r2SCAN": {"without_the_guest": {"neighbours_ang": "8 Mo at 2.729, 6 Mo at 3.150", "bader_charge_e": 0.0}, "neighbours_ang": "6 Mo at 2.780, 2 Mo at 2.787, 2 Mo at 3.096, 4 Mo at 3.104", "move_off_the_site_ang": 0.0, "bader_charge_e": -1.36}}], "relaxation_volume_at_the_reference_from_the_cell's_pressure_r2SCAN_ang3": -0.3, "clean_fault_r2SCAN": {"energy_mJ_per_m2": 1591, "expansion_along_the_normal_ang": 0.18, "volume_for_each_site_ang3": 15.77}, "perfect_crystal_r2SCAN": {"space_group": "Im-3m (229)", "unstrained_cell_to_which_the_indices_refer": {"a_ang": 3.151, "b_ang": 3.151, "c_ang": 3.151, "alpha": 90.0, "beta": 90.0, "gamma": 90.0}, "bulk_modulus_at_fixed_shape_and_sites_GPa": 272}, "structures_r2SCAN": {"about": "The atoms are those nearest the guest, in Å from it, with z along the fault's normal.", "cell_ang": [[0.0, -8.912, 0.0], [8.186, 4.456, 0.0], [0.646, -2.228, 22.051]], "at_a_height_of_-0.75_ang": ["Pt 0.000 0.000 0.000", "Mo 0.870 -0.001 -2.530", "Mo -0.351 2.206 1.534", "Mo -0.357 -2.207 1.533", "Mo -0.971 2.260 -1.197", "Mo -0.966 -2.258 -1.202", "Mo 2.795 0.001 0.072", "Mo 0.600 0.001 2.775", "Mo -2.897 -0.006 0.083", "Mo 1.752 2.195 -1.197", "Mo 1.754 -2.197 -1.199", "Mo -1.851 0.000 -2.466", "Mo -2.143 0.001 2.872", "Mo 2.421 -2.280 1.581", "Mo 2.426 2.280 1.580", "Mo -3.025 -2.229 1.570", "Mo -3.028 2.229 1.565", "Mo 3.297 -0.001 2.813", "Mo 3.590 0.000 -2.493", "Mo -0.055 2.224 -3.772", "Mo -0.056 -2.225 -3.772", "Mo -0.069 -4.456 0.055", "Mo -3.677 2.220 -1.218", "Mo -3.680 -2.222 -1.218", "Mo -1.222 2.222 4.115", "Mo -1.222 -2.223 4.117", "Mo 1.496 2.228 4.116", "Mo 1.496 -2.227 4.116"], "at_the_reference": ["Pt 0.000 0.000 0.000", "Mo 0.910 2.275 1.309", "Mo -0.910 -2.275 -1.309", "Mo 0.912 -2.276 1.310", "Mo -0.912 2.276 -1.310", "Mo 0.921 0.001 -2.626", "Mo -0.921 -0.001 2.626", "Mo 2.787 0.001 -0.001", "Mo -2.787 -0.001 0.001", "Mo 1.790 0.001 2.526", "Mo -1.790 -0.001 -2.526", "Mo 1.805 -2.187 -1.263", "Mo -1.805 2.187 1.263", "Mo 1.806 2.187 -1.262", "Mo -1.806 -2.187 1.262", "Mo 3.623 -2.225 1.288", "Mo -3.623 2.225 -1.288", "Mo 3.623 2.226 1.289", "Mo -3.623 -2.226 -1.289", "Mo -3.640 0.000 2.571", "Mo 3.640 0.000 -2.571", "Mo 0.000 -4.456 0.000", "Mo 0.001 -2.229 -3.860", "Mo -0.001 2.229 3.860", "Mo 0.002 2.229 -3.860", "Mo -0.002 -2.229 3.860"]}, "run_times": ["r²SCAN relaxation of the perfect crystal, in the DFT code (1 atoms): 13 s on 8 vCPUs (AMD EPYC).", "r²SCAN single points of the perfect crystal, in the DFT code, in which at least one calculation stopped for want of memory (17 atoms): 650 s on 8 vCPUs (AMD EPYC).", "r²SCAN relaxations and single points along a slip, in the DFT code, 2 runs (17 atoms): 301 to 2,166 s each on 16 vCPUs (AMD EPYC).", "a search of a guest's sites and forms on the learned potential PET-MAD (102 atoms): 34 s on 16 vCPUs (AMD EPYC).", "r²SCAN runs of the wide cell without a guest, in the DFT code, 2 runs (102 atoms): 156 to 820 s each on 16 vCPUs (AMD EPYC).", "r²SCAN relaxation and single point of a guest at one site, in the DFT code, 5 runs (102 atoms): 1,864 to 4,790 s each on 16 vCPUs (AMD EPYC, Intel Xeon, Intel Xeon 6975P-C).", "PBEsol search for the perfect crystal's volume, in the DFT code (1 atoms): 5 s on 8 vCPUs (AMD EPYC).", "PBEsol single points on r²SCAN's structures, in the DFT code, 3 runs (102 atoms): 926 to 1,000 s each on 16 vCPUs (AMD EPYC 9755).", "RPBE search for the perfect crystal's volume, in the DFT code (1 atoms): 6 s on 8 vCPUs (AMD EPYC).", "RPBE single points on r²SCAN's structures, in the DFT code, 3 runs (102 atoms): 619 to 1,611 s each on 16 vCPUs (Intel Xeon, Intel Xeon 6975P-C)."]}